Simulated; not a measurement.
{"formula": "BaB2Se4", "space_group": "Cc", "property": "Bader charges", "method": {"name": "r²SCAN+rVV10, with Bader's analysis of the density", "program": "our DFT code", "known_error": "In our tests on over 100 crystals, our DFT code's and VASP's mean charges of an element differed by 0.01 e in the median, and by about 0.3 e at most, in perchlorates, where our DFT code's match a calculation with all the electrons."}, "notes": ["Sites are numbered by element in the order of the structure's list, and are given only where an element's atoms differ by 0.05 e or more.", "A Bader charge is not an oxidation state: in a salt it's usually smaller, and in an alloy it also counts how the atoms share the space.", "Our own script averages the atoms' charges, and gives any maximum of the density on a bond between two like atoms of a non-metal or metalloid to those atoms.", "The remaining notes are on the crystal's structure and ground state.", "The gap in r²SCAN+rVV10 is typically 20 to 30% too narrow, by our tests."], "values": {"mean_charges_e": {"Ba": 1.51, "B": 0.91, "Se": -0.83}, "charges_of_unlike_sites_e": {"B1": 0.86, "B2": 0.96, "Se1": -0.94, "Se2": -0.76, "Se3": -0.79, "Se4": -0.83}, "mean_basin_volumes_Å3": {"Ba": 28.5, "B": 7.1, "Se": 31.5}}, "structure": {"cell": {"a": 6.927, "b": 16.517, "c": 6.38, "beta": 112.34}, "sites": [["Ba", "4a", 0, 0.1556, 0], ["B", "4a", 0.0821, 0.4798, 0.9101], ["B", "4a", 0.3109, 0.1352, 0.588], ["Se", "4a", 0.105, 0.2191, 0.5301], ["Se", "4a", 0.2712, 0.4854, 0.7311], ["Se", "4a", 0.3088, 0.0475, 0.7906], ["Se", "4a", 0.4904, 0.1399, 0.4133]], "relaxed_in": "r²SCAN+rVV10", "starting_structure": "a guess, made by putting other elements into another crystal's structure, and relaxing or resizing it with learned potentials"}, "ground_state": {"method": "r²SCAN+rVV10", "program": "our DFT code", "energy_above_hull_meV_per_atom": 0, "magnetic_order": "none"}, "run_times": {"this_property": ["Our DFT code, r²SCAN+rVV10 single point with Bader charges (14 atoms, 120 k-points): 19 s on 16 vCPUs (AMD EPYC)."]}}